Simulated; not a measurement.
{"material": "Fm-3m PbS(100) on 6H SiC(10-10)", "family": "junctions of semiconductors and insulators", "design": {"substrate": "SiC 6H", "film": "PbS", "fit": 1}, "method": "One abrupt interface between two stoichiometric slabs in vacuum, at 0 K, with the film strained to the substrate. Indices are on the axes of each space group's standard setting. Each crystal was relaxed beforehand in r²SCAN+rVV10 in VASP. The learned potential PET-MAD ranked its faces and endings, and with D3 chose the arrangement, and but for magnetic metals and some other magnets set the film's thinning and inner displacements and each slab's far face, which DFT holds as they are. r²SCAN+rVV10 in our DFT code (PAW, 480 eV, dipole correction) relaxed up to 6 Å on each side of the interface, and the same atoms of each slab alone, for up to three pairs of endings. The values are those of the pair with the highest work of separation less the cost of its two cuts, which is the potential's less what the bare slabs gain in DFT. Band edges are those of the unstrained bulk crystals in HSE06, plus any spin–orbit shift, lined up by the atoms' potentials in each slab's middle, and followed to the interface along any field there. The spin–orbit shifts of PbS are HSE06's own, on that build. They're how far the whole zone's edges move, against the mean potential, when the coupling is turned on.", "check_against_measurements": {"summary": "The valence offsets were compared with published measurements on 103 pairs, whatever face was measured, and the conduction offsets on 40, many of them derived from measured gaps. They were 0.91 and 0.93 eV off (root mean square). Half of the valence offsets were within 0.38 eV, but 19 missed by over 1 eV, and the worst by 3.9 eV. Sorted afterwards, those with a face that is said to be made neutral by a partly filled plane, or with a warning of a field, did no better than predicting no change, and those with a gap of over 6 eV were about 1.2 eV off. The work and the dipole are unchecked. About a fifth of the library was added after this comparison: most of its magnets, ordered alloys and semimetals, every crystal of over 24 atoms, and those with Pr, Nd or a noble gas.", "properties": {"valence offset": {"bar": "missed, with a mean error in a change of 0.92 eV, against a bar of 0.35 and 1.76 for predicting no change", "least_change_taken_as_resolved": "0.95 eV"}, "conduction offset": {"bar": "missed, with a mean error in a change of 0.70 eV, against a bar of 0.35 and 1.42 for predicting no change", "least_change_taken_as_resolved": "0.95 eV"}}}, "known_limit": "Our DFT code often warns that a k-mesh, which is shifted off Γ, lacks the crystal's symmetry. For 107 bulk crystals with that warning, the HSE06 gaps were within 0.1 eV of VASP's. Its effect on the slabs is untested.", "warnings": ["Nothing tests how far the two crystals would react in time, or whether this interface could be grown. Other faces, endings or oxygen contents can give very different values."], "caution": "Some of these results are doubtful; see the notes after them.", "substrate": {"formula": "SiC", "space_group": "P6_3mc (6H)", "lattice_lengths_A": [3.074, 3.074, 15.086], "face": "(10-10)", "cells_in_the_ending": 1, "outer_planes_before_relaxing": "SiC, Si₂C₂ at 0.9 Å, Si₂C₂ at 1.8 Å, Si₂C₂ at 2.7 Å (the cut goes through a plane of Si₂C₂, and leaves it partly filled, with SiC)", "on_the_relaxed_bare_face": "each element's outermost atom lies at a depth of 0.0 Å for C and 0.0 Å for Si", "hse06_gap_eV": 2.91, "r2scan_rvv10_gap_without_spin_orbit_coupling_eV": 2.36, "spin_orbit_coupling_included": false, "bare_ionisation_energy_eV": 6.38, "bare_electron_affinity_eV": 3.46}, "film": {"formula": "PbS", "space_group": "Fm-3m", "lattice_lengths_A": [5.944, 5.944, 5.944], "face": "(100)", "cells_in_the_ending": 1, "outer_planes_before_relaxing": "PbS, PbS at 3.0 Å", "on_the_relaxed_bare_face": "each element's outermost atom lies at a depth of 0.0 Å for Pb and 0.0 Å for S", "note": "The lattice lengths are the unstrained crystal's, and the bare levels the strained film's.", "hse06_gap_eV": 0.3, "r2scan_rvv10_gap_without_spin_orbit_coupling_eV": 0.59, "spin_orbit_coupling_included": true, "bare_ionisation_energy_eV": 4.52, "bare_electron_affinity_eV": 4.22}, "fit": "5 cells of PbS(100) on 2 of SiC(10-10), with [001] along [1-210], in 92.8 Å² and 248 atoms; the film is strained by +3.4% and +1.5% in the plane and −0.6% along its normal", "values": {"valence_offset_eV": 1.28, "conduction_offset_eV": -1.34, "work_of_separation_J_per_m2": null, "shortest_distance_across_A": 1.85, "interface_dipole_eV": null, "alignment": "straddling (type I), with the lower conduction edge in PbS and the higher valence edge in PbS"}, "standard_errors": {}, "definitions": {"valence_offset_eV": "The film's valence edge less the substrate's.", "conduction_offset_eV": "The film's conduction edge less the substrate's.", "work_of_separation_J_per_m2": "The energy to part the interface into two relaxed slabs, with the film still strained.", "shortest_distance_across_A": "The shortest distance between an atom of the substrate and one of the film.", "interface_dipole_eV": "How far joining raises the film's levels against the substrate's, from where a common vacuum level puts them."}, "search": ["SiC ends, before relaxing and in one cell of its face, in SiC, Si₂C₂ at 0.9 Å, Si₂C₂ at 1.8 Å, Si₂C₂ at 2.7 Å (the cut goes through a plane of Si₂C₂, and leaves it partly filled, with SiC)", "PbS ends, before relaxing and in one cell of its face, in PbS, PbS at 3.0 Å"], "other_endings": null, "bonding": "shortest distance across 1.85 Å (S–C, the film's atom first); contacts within 1.17 times their covalent radii and 0.7 Å of both atoms' shortest: S–C 1.1 per nm² at 1.85 Å, S–Si 3.2 per nm² at 2.16–2.17 Å, Pb–C 3.2 per nm² at 2.40–2.51 Å, Pb–Si 4.3 per nm² at 2.75–2.88 Å", "structure": {"cell_A": [[-6.149, 0.0, 0.0], [-3.074, -15.086, 0.0], [0.0, 0.0, 56.0]], "symbols": "Si C Si Si C C Si Si C C Si Si C C Si Si C C Si Si C C Si Si C C Si Si C C Si Si C C Si Si C C Si Si C C Si Si C C Si Si C C Si Si C C Si Si C C Si Si C C Si Si C C Si Si C C Si Si C C Si Si C C Si Si C C Si C Si C Si Si C C Si Si C C Si Si C C Si Si C C Si Si C C Si Si C C Si Si C C Si Si C C Si Si C C Si Si C C Si Si C C Si Si C C Si Si C C Si Si C C Si Si C C Si Si C C Si Si C C Si Si C C Si Si C C Si Si C C Si C Pb S Pb S Pb S Pb S Pb S Pb S Pb S Pb S Pb S Pb S Pb S Pb S Pb S Pb S Pb S Pb S Pb S Pb S Pb S Pb S Pb S Pb S Pb S Pb S Pb S Pb S Pb S Pb S Pb S Pb S Pb S Pb S Pb S Pb S Pb S Pb S Pb S Pb S Pb S Pb S", "substrate_atoms": 168, "positions_from_the_learned_potential_A": [[-4.61, -14.98, 7.43], [-4.61, -13.27, 7.36], [-3.08, -2.6, 8.11], [-3.07, -12.53, 8.0], [-3.07, -0.74, 8.02], [-3.08, -10.74, 8.24], [-4.61, -9.98, 8.85], [-4.61, -5.05, 9.12], [-4.61, -8.18, 9.11], [-4.61, -3.19, 8.98], [-6.15, -15.06, 9.9], [-6.15, -7.59, 9.82], [-6.15, -5.67, 9.9], [-6.15, -13.21, 9.89], [-4.61, -2.52, 10.78], [-4.61, -12.55, 10.74], [-4.61, -0.65, 10.74], [-4.61, -10.68, 10.77], [-6.15, -10.06, 11.63], [-6.15, -5.04, 11.69], [-6.15, -8.16, 11.67], [-6.15, -3.15, 11.64], [-4.61, -15.07, 12.54], [-4.61, -7.57, 12.53], [-4.61, -5.65, 12.54], [-4.61, -13.19, 12.54], [-3.07, -2.51, 13.42], [-3.07, -12.57, 13.42], [-3.07, -0.63, 13.42], [-3.07, -10.68, 13.42], [-4.61, -10.05, 14.31], [-4.61, -5.02, 14.31], [-4.61, -8.17, 14.31], [-4.61, -3.14, 14.31], [-6.15, -15.08, 15.2], [-6.15, -7.54, 15.2], [-6.15, -5.65, 15.2], [-6.15, -13.19, 15.2], [-4.61, -2.51, 16.09], [-4.61, -12.57, 16.09], [-4.61, -0.63, 16.09], [-4.61, -10.68, 16.09], [-6.15, -10.05, 16.97], [-6.15, -5.02, 16.97], [-6.15, -8.17, 16.97], [-6.15, -3.14, 16.97], [-4.61, -15.08, 17.86], [-4.61, -7.54, 17.86], [-4.61, -5.65, 17.86], [-4.61, -13.19, 17.86], [-3.07, -2.51, 18.75], [-3.07, -12.57, 18.75], [-3.07, -0.63, 18.75], [-3.07, -10.68, 18.75], [-4.61, -10.05, 19.64], [-4.61, -5.02, 19.64], [-4.61, -8.17, 19.64], [-4.61, -3.14, 19.64], [-3.07, -0.01, 20.54], [-6.15, -7.53, 20.53], [-6.15, -5.65, 20.53], [-6.15, -13.19, 20.52], [-4.63, -2.51, 21.42], [-4.61, -12.57, 21.4], [-4.62, -0.62, 21.4], [-4.62, -10.68, 21.41], [-6.16, -10.06, 22.31], [-6.15, -4.99, 22.31], [-6.14, -8.18, 22.31], [-6.15, -3.11, 22.33], [-1.54, -0.02, 23.23], [-4.61, -7.52, 23.19], [-4.6, -5.65, 23.17], [-4.6, -13.18, 23.16], [-3.07, -2.5, 24.0], [-3.06, -12.56, 24.01], [-3.07, -0.67, 23.92], [-3.1, -10.67, 24.08], [-4.65, -10.06, 25.0], [-4.63, -4.93, 24.95], [-4.61, -8.16, 24.99], [-4.55, -3.12, 24.91], [-6.13, -7.43, 25.84], [-6.15, -5.6, 25.77], [-7.69, -14.98, 7.43], [-7.68, -13.27, 7.36], [-6.15, -2.6, 8.11], [-6.15, -12.53, 8.0], [-6.15, -0.74, 8.02], [-6.15, -10.74, 8.24], [-7.69, -9.98, 8.85], [-1.54, -5.05, 9.12], [-7.69, -8.18, 9.11], [-1.54, -3.19, 8.98], [-3.07, -15.06, 9.9], [-3.08, -7.59, 9.82], [-3.08, -5.67, 9.9], [-3.07, -13.21, 9.89], [-1.54, -2.52, 10.78], [-7.68, -12.55, 10.74], [-1.54, -0.65, 10.74], [-7.68, -10.68, 10.77], [-3.07, -10.06, 11.63], [-3.08, -5.04, 11.69], [-3.08, -8.16, 11.67], [-3.07, -3.15, 11.64], [-7.69, -15.07, 12.54], [-7.69, -7.57, 12.53], [-1.54, -5.65, 12.54], [-7.69, -13.19, 12.54], [-6.15, -2.51, 13.42], [-6.15, -12.57, 13.42], [-6.15, -0.63, 13.42], [-6.15, -10.68, 13.42], [-7.69, -10.05, 14.31], [-1.54, -5.02, 14.31], [-7.69, -8.17, 14.31], [-1.54, -3.14, 14.31], [-3.07, -15.08, 15.2], [-3.07, -7.54, 15.2], [-3.07, -5.65, 15.2], [-3.07, -13.19, 15.2], [-1.54, -2.51, 16.09], [-7.69, -12.57, 16.09], [-1.54, -0.63, 16.09], [-7.69, -10.68, 16.09], [-3.07, -10.05, 16.97], [-3.07, -5.02, 16.97], [-3.07, -8.17, 16.97], [-3.07, -3.14, 16.97], [-7.69, -15.08, 17.86], [-1.54, -7.54, 17.86], [-1.54, -5.65, 17.86], [-7.69, -13.19, 17.86], [-6.15, -2.51, 18.75], [-6.15, -12.57, 18.75], [-6.15, -0.63, 18.75], [-6.15, -10.68, 18.75], [-7.69, -10.05, 19.64], [-1.54, -5.02, 19.64], [-7.69, -8.17, 19.64], [-1.54, -3.14, 19.64], [-6.15, -0.0, 20.53], [-3.07, -7.54, 20.52], [-3.07, -5.66, 20.51], [-3.07, -13.18, 20.52], [-1.52, -2.51, 21.42], [-7.68, -12.57, 21.41], [-1.52, -0.62, 21.4], [-7.69, -10.68, 21.42], [-3.09, -10.05, 22.3], [-3.08, -5.02, 22.28], [-3.07, -8.17, 22.31], [-3.07, -3.16, 22.21], [-4.61, -0.02, 23.23], [-7.68, -7.52, 23.18], [-1.55, -5.65, 23.17], [-7.66, -13.19, 23.19], [-6.15, -2.45, 24.24], [-6.12, -12.6, 24.08], [-6.15, -0.58, 24.1], [-6.17, -10.7, 24.1], [-7.71, -10.05, 24.95], [-1.52, -4.93, 24.96], [-7.66, -8.17, 24.97], [-1.59, -3.11, 24.91], [-3.06, -7.49, 25.81], [-3.08, -5.62, 25.82], [-5.54, -0.97, 48.64], [-2.19, -1.04, 48.6], [-2.32, -0.99, 45.84], [-5.36, -1.01, 45.88], [-5.4, -0.99, 42.75], [-2.33, -0.99, 42.75], [-2.33, -0.99, 39.8], [-5.4, -0.99, 39.8], [-5.4, -0.99, 36.84], [-2.33, -0.99, 36.84], [-2.33, -0.99, 33.89], [-5.4, -0.99, 33.89], [-5.6, -1.2, 30.46], [-2.19, -0.95, 31.03], [-3.07, -2.21, 26.83], [-6.14, -2.0, 27.92], [-2.46, -3.98, 48.64], [-5.26, -4.06, 48.6], [-5.39, -4.01, 45.84], [-2.28, -4.03, 45.88], [-2.33, -4.01, 42.75], [-5.4, -4.01, 42.75], [-5.4, -4.01, 39.8], [-2.33, -4.01, 39.8], [-2.33, -4.01, 36.84], [-5.4, -4.01, 36.84], [-5.4, -4.01, 33.89], [-2.33, -4.01, 33.89], [-2.43, -4.02, 31.07], [-5.18, -3.97, 31.12], [-6.11, -4.74, 28.02], [-3.14, -4.97, 27.55], [-2.46, -10.02, 48.64], [-5.26, -10.1, 48.6], [-5.39, -10.04, 45.84], [-2.28, -10.06, 45.88], [-2.33, -10.04, 42.75], [-5.4, -10.04, 42.75], [-5.4, -10.04, 39.8], [-2.33, -10.04, 39.8], [-2.33, -10.04, 36.84], [-5.4, -10.04, 36.84], [-5.4, -10.04, 33.89], [-2.33, -10.04, 33.89], [-2.5, -10.23, 31.08], [-5.26, -9.93, 31.1], [-5.26, -11.21, 27.52], [-7.93, -10.83, 26.95], [-5.54, -7.0, 48.64], [-2.19, -7.08, 48.6], [-2.32, -7.03, 45.84], [-5.36, -7.05, 45.88], [-5.4, -7.03, 42.75], [-2.33, -7.03, 42.75], [-2.33, -7.03, 39.8], [-5.4, -7.03, 39.8], [-5.4, -7.03, 36.84], [-2.33, -7.03, 36.84], [-2.33, -7.03, 33.89], [-5.4, -7.03, 33.89], [-5.52, -7.09, 31.02], [-2.17, -6.88, 31.06], [-2.56, -8.51, 28.31], [-6.05, -8.04, 27.92], [-5.54, -13.04, 48.64], [-8.33, -13.11, 48.6], [-8.46, -13.06, 45.84], [-5.36, -13.08, 45.88], [-5.4, -13.06, 42.75], [-8.48, -13.06, 42.75], [-8.48, -13.06, 39.8], [-5.4, -13.06, 39.8], [-5.4, -13.06, 36.84], [-8.48, -13.06, 36.84], [-8.48, -13.06, 33.89], [-5.4, -13.06, 33.89], [-5.32, -13.24, 31.02], [-8.75, -12.99, 31.01], [-3.04, -14.55, 26.24], [-5.92, -13.45, 26.06]], "relaxed_positions_A": [[-4.61, -14.98, 7.43], [-4.61, -13.27, 7.36], [-3.08, -2.6, 8.11], [-3.07, -12.53, 8.0], [-3.07, -0.74, 8.02], [-3.08, -10.74, 8.24], [-4.61, -9.98, 8.85], [-4.61, -5.05, 9.12], [-4.61, -8.18, 9.11], [-4.61, -3.19, 8.98], [-6.15, -15.06, 9.9], [-6.15, -7.59, 9.82], [-6.15, -5.67, 9.9], [-6.15, -13.21, 9.89], [-4.61, -2.52, 10.78], [-4.61, -12.55, 10.74], [-4.61, -0.65, 10.74], [-4.61, -10.68, 10.77], [-6.15, -10.06, 11.63], [-6.15, -5.04, 11.69], [-6.15, -8.16, 11.67], [-6.15, -3.15, 11.64], [-4.61, -15.07, 12.54], [-4.61, -7.57, 12.53], [-4.61, -5.65, 12.54], [-4.61, -13.19, 12.54], [-3.07, -2.51, 13.42], [-3.07, -12.57, 13.42], [-3.07, -0.63, 13.42], [-3.07, -10.68, 13.42], [-4.61, -10.05, 14.31], [-4.61, -5.02, 14.31], [-4.61, -8.17, 14.31], [-4.61, -3.14, 14.31], [-6.15, -15.08, 15.2], [-6.15, -7.54, 15.2], [-6.15, -5.65, 15.2], [-6.15, -13.19, 15.2], [-4.61, -2.51, 16.09], [-4.61, -12.57, 16.09], [-4.61, -0.63, 16.09], [-4.61, -10.68, 16.09], [-6.15, -10.05, 16.97], [-6.15, -5.02, 16.97], [-6.15, -8.17, 16.97], [-6.15, -3.14, 16.97], [-4.61, -15.08, 17.86], [-4.61, -7.54, 17.86], [-4.61, -5.65, 17.86], [-4.61, -13.19, 17.86], [-3.07, -2.51, 18.75], [-3.07, -12.57, 18.75], [-3.07, -0.63, 18.75], [-3.07, -10.68, 18.75], [-4.61, -10.05, 19.64], [-4.61, -5.02, 19.64], [-4.61, -8.17, 19.64], [-4.61, -3.14, 19.64], [-3.07, -0.01, 20.53], [-6.15, -7.54, 20.54], [-6.15, -5.65, 20.53], [-6.15, -13.19, 20.52], [-4.63, -2.52, 21.43], [-4.61, -12.56, 21.39], [-4.61, -0.63, 21.39], [-4.62, -10.68, 21.42], [-6.16, -10.07, 22.32], [-6.15, -5.01, 22.32], [-6.14, -8.19, 22.32], [-6.15, -3.12, 22.35], [-1.51, -0.02, 23.2], [-4.61, -7.54, 23.2], [-4.6, -5.66, 23.17], [-4.61, -13.19, 23.17], [-3.09, -2.55, 24.07], [-3.07, -12.51, 23.93], [-3.08, -0.7, 23.85], [-3.1, -10.68, 24.11], [-4.66, -10.07, 25.04], [-4.62, -4.98, 24.93], [-4.61, -8.17, 25.0], [-4.59, -3.14, 24.99], [-6.12, -7.45, 25.88], [-6.14, -5.62, 25.78], [-7.69, -14.98, 7.43], [-7.68, -13.27, 7.36], [-6.15, -2.6, 8.11], [-6.15, -12.53, 8.0], [-6.15, -0.74, 8.02], [-6.15, -10.74, 8.24], [-7.69, -9.98, 8.85], [-1.54, -5.05, 9.12], [-7.69, -8.18, 9.11], [-1.54, -3.19, 8.98], [-3.07, -15.06, 9.9], [-3.08, -7.59, 9.82], [-3.08, -5.67, 9.9], [-3.07, -13.21, 9.89], [-1.54, -2.52, 10.78], [-7.68, -12.55, 10.74], [-1.54, -0.65, 10.74], [-7.68, -10.68, 10.77], [-3.07, -10.06, 11.63], [-3.08, -5.04, 11.69], [-3.08, -8.16, 11.67], [-3.07, -3.15, 11.64], [-7.69, -15.07, 12.54], [-7.69, -7.57, 12.53], [-1.54, -5.65, 12.54], [-7.69, -13.19, 12.54], [-6.15, -2.51, 13.42], [-6.15, -12.57, 13.42], [-6.15, -0.63, 13.42], [-6.15, -10.68, 13.42], [-7.69, -10.05, 14.31], [-1.54, -5.02, 14.31], [-7.69, -8.17, 14.31], [-1.54, -3.14, 14.31], [-3.07, -15.08, 15.2], [-3.07, -7.54, 15.2], [-3.07, -5.65, 15.2], [-3.07, -13.19, 15.2], [-1.54, -2.51, 16.09], [-7.69, -12.57, 16.09], [-1.54, -0.63, 16.09], [-7.69, -10.68, 16.09], [-3.07, -10.05, 16.97], [-3.07, -5.02, 16.97], [-3.07, -8.17, 16.97], [-3.07, -3.14, 16.97], [-7.69, -15.08, 17.86], [-1.54, -7.54, 17.86], [-1.54, -5.65, 17.86], [-7.69, -13.19, 17.86], [-6.15, -2.51, 18.75], [-6.15, -12.57, 18.75], [-6.15, -0.63, 18.75], [-6.15, -10.68, 18.75], [-7.69, -10.05, 19.64], [-1.54, -5.02, 19.64], [-7.69, -8.17, 19.64], [-1.54, -3.14, 19.64], [-6.15, -0.0, 20.52], [-3.07, -7.54, 20.53], [-3.07, -5.65, 20.51], [-3.07, -13.19, 20.52], [-1.52, -2.52, 21.43], [-7.68, -12.56, 21.39], [-1.53, -0.63, 21.39], [-7.69, -10.68, 21.41], [-3.08, -10.04, 22.3], [-3.07, -5.03, 22.29], [-3.07, -8.17, 22.32], [-3.08, -3.14, 22.26], [-4.64, -0.02, 23.19], [-7.67, -7.53, 23.2], [-1.55, -5.65, 23.19], [-7.68, -13.19, 23.18], [-6.15, -2.46, 24.23], [-6.14, -12.6, 24.08], [-6.15, -0.6, 24.08], [-6.18, -10.72, 24.11], [-7.7, -10.06, 24.99], [-1.52, -4.97, 24.97], [-7.65, -8.18, 25.0], [-1.58, -3.12, 24.98], [-3.06, -7.5, 25.81], [-3.08, -5.62, 25.84], [-5.46, -1.02, 48.46], [-2.11, -1.1, 48.42], [-2.24, -1.05, 45.66], [-5.28, -1.06, 45.7], [-5.32, -1.04, 42.57], [-2.25, -1.04, 42.57], [-2.25, -1.04, 39.62], [-5.32, -1.04, 39.62], [-5.32, -1.04, 36.66], [-2.25, -1.04, 36.66], [-2.25, -1.04, 33.71], [-5.32, -1.04, 33.71], [-5.54, -0.96, 30.66], [-2.17, -0.99, 30.88], [-2.9, -2.23, 26.92], [-6.12, -0.93, 27.81], [-2.38, -4.04, 48.46], [-5.18, -4.11, 48.42], [-5.31, -4.06, 45.66], [-2.2, -4.08, 45.7], [-2.25, -4.06, 42.57], [-5.32, -4.06, 42.57], [-5.32, -4.06, 39.62], [-2.25, -4.06, 39.62], [-2.25, -4.06, 36.66], [-5.32, -4.06, 36.66], [-5.32, -4.06, 33.71], [-2.25, -4.06, 33.71], [-2.38, -4.07, 30.87], [-5.17, -4.13, 30.84], [-5.9, -4.1, 27.61], [-3.13, -4.97, 27.56], [-2.38, -10.07, 48.46], [-5.18, -10.15, 48.42], [-5.31, -10.1, 45.66], [-2.2, -10.12, 45.7], [-2.25, -10.1, 42.57], [-5.32, -10.1, 42.57], [-5.32, -10.1, 39.62], [-2.25, -10.1, 39.62], [-2.25, -10.1, 36.66], [-5.32, -10.1, 36.66], [-5.32, -10.1, 33.71], [-2.25, -10.1, 33.71], [-2.39, -10.35, 30.93], [-5.12, -10.11, 30.92], [-5.25, -11.15, 27.56], [-7.92, -10.87, 26.97], [-5.46, -7.05, 48.46], [-2.11, -7.13, 48.42], [-2.24, -7.08, 45.66], [-5.28, -7.1, 45.7], [-5.32, -7.08, 42.57], [-2.25, -7.08, 42.57], [-2.25, -7.08, 39.62], [-5.32, -7.08, 39.62], [-5.32, -7.08, 36.66], [-2.25, -7.08, 36.66], [-2.25, -7.08, 33.71], [-5.32, -7.08, 33.71], [-5.41, -7.05, 30.85], [-2.1, -6.95, 30.89], [-2.56, -8.44, 28.35], [-6.02, -8.11, 27.94], [-5.46, -13.09, 48.46], [-8.26, -13.17, 48.42], [-8.39, -13.11, 45.66], [-5.28, -13.13, 45.7], [-5.32, -13.11, 42.57], [-8.4, -13.11, 42.57], [-8.4, -13.11, 39.62], [-5.32, -13.11, 39.62], [-5.32, -13.11, 36.66], [-8.4, -13.11, 36.66], [-8.4, -13.11, 33.71], [-5.32, -13.11, 33.71], [-5.28, -13.21, 30.85], [-8.56, -13.15, 30.82], [-3.04, -14.29, 26.03], [-6.05, -13.59, 26.0]], "largest_force_eV_per_A": 0.141}, "notes_on_the_results": {"warnings": ["The slab of SiC carries a field, by which its levels are put 0.18 eV higher at the interface than in its middle. The values are less sure for that.", "Alone, the slab of SiC has states deep in its gap, as a face that isn't fully reconstructed does. Its bare levels, the dipole and the work may therefore be far from a real surface's, and so may the line-up where the crystals hardly bond.", "Spin–orbit coupling may close or invert PbS's gap, so its edges may be out by a few tenths of an eV.", "The joined cell has next to no gap in r²SCAN, so the offsets depend on how the states there are filled.", "The joined cell has rearranged, moving an atom of Pb in PbS by 2.3 Å, and another search could end elsewhere.", "The comparison with measurements had no search of the whole zone, and took every spin–orbit shift from r²SCAN, so it doesn't test how the edges of PbS are found here."], "why_null": "Values of work_of_separation_J_per_m2, interface_dipole_eV and other_endings that aren't known to be sound are left out."}, "run_times": ["structure search with the learned potential PET-MAD and D3 (248 atoms): 1,590 s on 16 vCPUs (AMD EPYC).", "r²SCAN+rVV10 potentials and edges of a bulk crystal in our DFT code, 2 runs (2 to 12 atoms): 5 to 10 s each on 16 vCPUs (AMD EPYC).", "HSE06 band edges of a bulk crystal in our DFT code, 2 runs (2 to 12 atoms): 8 to 13 s each on 16 vCPUs (AMD EPYC, Intel Xeon).", "r²SCAN+rVV10 relaxation of a slab in our DFT code, 9 runs (80 to 248 atoms): 63 to 3,736 s each on 16 vCPUs (AMD EPYC).", "r²SCAN+rVV10 single point of a slab in our DFT code, 7 runs (80 to 248 atoms): 56 to 385 s each on 16 vCPUs (AMD EPYC, Intel Xeon).", "HSE06 band edges of SiC, at listed points and over the zone, in our DFT code (12 atoms): 10 s on 16 vCPUs (AMD EPYC).", "HSE06 band edges of PbS, at listed points and over the zone, in our DFT code (2 atoms): 9 s on 16 vCPUs (AMD EPYC).", "HSE06 band edges of PbS over the zone, without and with spin–orbit coupling, each started from r²SCAN, in our DFT code (2 atoms): 54 s on 16 vCPUs (Intel Xeon)."]}